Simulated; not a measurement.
{"material": "Fm-3m TiC(100) on Fm-3m BaF₂(111)", "family": "metals on semiconductors and insulators", "design": {"substrate": "BaF2", "film": "TiC", "fit": 1}, "method": "One abrupt interface between two stoichiometric slabs in vacuum, at 0 K, with the film strained to the substrate. Each crystal was relaxed beforehand in r²SCAN+rVV10 in VASP. The learned potential PET-MAD ranked its faces and endings, and with D3 chose the arrangement, and but for a ferromagnet set the film's thinning and inner displacements and each slab's far face, which DFT holds as they are. r²SCAN+rVV10 in our DFT code (PAW, 480 eV, dipole correction) relaxed up to 6 Å on each side of the interface, and the same atoms of each slab alone, for up to three pairs of endings. The values are those of the pair with the highest work of separation less what its two cuts cost in the potential. Band edges are those of the unstrained bulk crystals in HSE06, plus any spin–orbit shift from r²SCAN in VASP, lined up by the atoms' potentials in each slab's middle, and followed to the interface along any field there.", "check_against_measurements": {"summary": "The barriers were compared with published measurements on 249 pairs, whatever face was measured and with a pair's two barriers related by its measured gap, and were 0.45 eV off for electrons and 0.53 for holes (root mean square), with the largest misses on wide gaps. Their differences between two substrates under one metal beat predicting none, though for electrons only narrowly without the gaps of over 5 eV, but those between two metals on one substrate didn't: they were 0.44 eV off against 0.38, though 70% of those measured at 0.2 eV or more had the right sign. The works were compared with those of 62 pairs, mostly from liquid drops on ceramics or glass and then raised by 28% (the median by which the solid metals' calculated surface energies exceed their liquids' measured surface tensions), and were 0.76 J/m² too high on average, most of all on nitrides, SiC and diamond, and their differences were worse than predicting none (1.04 against 0.54 J/m²). The dipole is unchecked. Where two metals' barriers were calculated to differ by 0.65 eV or more, the measured difference was typically a third of that, so a ranking of metals is the calculation's, and may not hold in real contacts. The 25 electron barriers that were calculated at 0.6 eV or less, with 1.5 eV or more for holes, were 0.5 eV too low on average. About a fifth of the library was added after this comparison: most of its magnets, ordered alloys and semimetals, every crystal of over 24 atoms, and those with Pr, Nd or a noble gas. Eleven electron barriers with those metals, seven of them Cr's, were then 0.77 eV off, or 0.43 without Cr on BN, which was 2.2 eV too low. Three more were stopped unfinished.", "properties": {"electron barrier": {"bar": "missed, with an error in a change of substrate of 0.63 eV, against a bar of 0.40 and 1.31 for predicting no change", "least_change_taken_as_resolved": "0.65 eV"}, "hole barrier": {"bar": "missed, with an error in a change of substrate of 0.80 eV, against a bar of 0.40 and 1.71 for predicting no change", "least_change_taken_as_resolved": "0.8 eV"}}, "failed": {"a barrier's change between two metals on one substrate": "an error of 0.44 eV, against a bar of 0.40 and 0.38 for predicting no change", "work of separation": "an error in a change of 1.04 J/m², against a bar of 0.45 and 0.54 for predicting no change"}}, "warnings": ["Nothing tests whether the two crystals would react, or whether this interface could be grown. Other faces, endings or oxygen contents can give very different values."], "caution": "Some of these results are doubtful; see the notes after them.", "substrate": {"formula": "BaF2", "space_group": "Fm-3m", "lattice_lengths_A": [6.155, 6.155, 6.155], "face": "(111)", "cells_in_the_ending": 1, "outer_planes_before_relaxing": "F, Ba at 0.9 Å, F at 1.8 Å", "hse06_gap_eV": 8.84, "spin_orbit_coupling_included": true, "bare_ionisation_energy_eV": 8.92, "bare_electron_affinity_eV": 0.08}, "film": {"formula": "TiC", "space_group": "Fm-3m", "lattice_lengths_A": [4.326, 4.326, 4.326], "face": "(100)", "cells_in_the_ending": 1, "outer_planes_before_relaxing": "TiC, TiC at 2.2 Å", "bare_work_function_eV": 4.66}, "fit": "5 cells of TiC(100) on 3 of BaF₂(111), with [001] along [10-1], in 49.2 Å² and 114 atoms; the film is strained by +4.6% and +0.6% in the plane and −1.0% along its normal", "values": {"electron_barrier_eV": 2.92, "hole_barrier_eV": 5.91, "work_of_separation_J_per_m2": 0.58, "shortest_distance_across_A": 2.02, "interface_dipole_eV": 1.65}, "standard_errors": {}, "definitions": {"electron_barrier_eV": "The substrate's conduction edge less the Fermi level.", "hole_barrier_eV": "The Fermi level less the substrate's valence edge.", "work_of_separation_J_per_m2": "The energy to part the interface into two relaxed slabs, with the film still strained.", "shortest_distance_across_A": "The shortest distance between an atom of the substrate and one of the film.", "interface_dipole_eV": "How far joining raises the film's levels against the substrate's, from where a common vacuum level puts them."}, "search": ["the learned potential PET-MAD, with D3's dispersion, relaxed 32 placings, and has a work of separation of 0.82 J/m² for this one", "BaF₂ ends, before relaxing and in one cell of its face, in F, Ba at 0.9 Å, F at 1.8 Å", "TiC ends, before relaxing and in one cell of its face, in TiC, TiC at 2.2 Å"], "other_endings": [], "bonding": "shortest distance across 2.02 Å (Ti–F, the film's atom first); contacts within 1.17 times their covalent radii and 0.7 Å of both atoms' shortest: Ti–F 6.1 per nm² at 2.02–2.33 Å, C–Ba 4.1 per nm² at 3.19–3.25 Å, Ti–Ba 4.1 per nm² at 3.31–3.65 Å", "structure": {"cell_A": [[4.352, 0.0, 0.0], [-2.176, 11.308, 0.0], [0.0, 0.0, 46.08]], "symbols": "F Ba F F Ba F F Ba F F Ba F F Ba F F Ba F F Ba F F Ba F F Ba F F Ba F F Ba F F Ba F F Ba F F Ba F F Ba F F Ba F F Ba F F Ba F Ti C Ti C Ti C Ti C Ti C Ti C Ti C Ti C Ti C Ti C Ti C Ti C Ti C Ti C Ti C Ti C Ti C Ti C Ti C Ti C Ti C Ti C Ti C Ti C Ti C Ti C Ti C Ti C Ti C Ti C", "substrate_atoms": 54, "positions_from_the_learned_potential_A": [[-2.18, 11.31, 6.76], [2.17, 1.25, 7.58], [-0.0, 2.51, 8.49], [2.18, 1.26, 10.23], [-0.0, 2.51, 11.14], [0.0, 0.0, 12.04], [0.0, 2.51, 13.81], [0.0, 0.0, 14.7], [2.18, 1.26, 15.59], [0.0, 0.0, 17.37], [2.18, 1.26, 18.26], [0.0, 2.51, 19.14], [2.18, 1.26, 20.92], [-0.0, 2.52, 21.71], [2.17, 11.29, 22.69], [-0.0, 2.54, 24.23], [-0.01, 0.11, 25.35], [2.17, 0.86, 26.49], [2.18, 3.77, 6.76], [-0.0, 5.02, 7.58], [2.18, 6.28, 8.49], [0.0, 5.03, 10.23], [2.17, 6.28, 11.14], [2.18, 3.77, 12.04], [2.18, 6.28, 13.81], [2.18, 3.77, 14.7], [0.0, 5.03, 15.59], [2.18, 3.77, 17.37], [0.0, 5.03, 18.26], [2.18, 6.28, 19.14], [0.0, 5.03, 20.92], [2.17, 6.27, 21.84], [2.17, 3.82, 22.77], [2.17, 6.19, 24.9], [2.17, 3.54, 25.42], [-0.01, 2.74, 26.63], [0.0, 7.54, 6.76], [2.17, 8.79, 7.58], [-0.0, 10.05, 8.49], [2.18, 8.8, 10.23], [-0.0, 10.05, 11.14], [-0.0, 7.54, 12.04], [0.0, 10.05, 13.81], [-0.0, 7.54, 14.7], [2.18, 8.8, 15.59], [-0.0, 7.54, 17.37], [2.18, 8.8, 18.26], [0.0, 10.05, 19.14], [2.18, 8.8, 20.92], [-0.0, 10.05, 21.79], [-0.0, 7.48, 22.91], [-0.01, 10.05, 24.48], [-0.01, 7.73, 25.53], [2.16, 9.08, 26.39], [2.17, 2.73, 39.23], [-0.01, 2.73, 39.32], [-0.01, 2.73, 37.17], [2.17, 2.73, 37.18], [2.17, 2.73, 35.04], [-0.01, 2.73, 35.05], [-0.01, 2.71, 32.9], [2.17, 2.72, 32.9], [2.17, 2.7, 30.75], [-0.01, 2.73, 30.75], [-0.01, 2.81, 28.61], [2.17, 2.82, 28.65], [2.17, 7.25, 39.23], [-0.01, 7.25, 39.32], [-0.01, 7.25, 37.17], [2.17, 7.25, 37.18], [2.17, 7.25, 35.04], [-0.01, 7.25, 35.05], [-0.01, 7.27, 32.92], [2.17, 7.26, 32.91], [2.16, 7.28, 30.82], [-0.01, 7.25, 30.8], [-0.01, 7.21, 28.82], [2.17, 7.21, 28.65], [-0.01, 4.99, 39.23], [2.17, 4.99, 39.32], [2.17, 4.99, 37.17], [-0.01, 4.99, 37.18], [-0.01, 4.99, 35.04], [2.17, 4.99, 35.05], [2.17, 4.98, 32.92], [-0.01, 4.98, 32.91], [-0.01, 4.97, 30.82], [2.17, 5.0, 30.8], [2.17, 5.03, 28.8], [-0.01, 5.03, 28.62], [-0.01, 0.47, 39.23], [2.17, 0.47, 39.32], [2.17, 0.47, 37.17], [-0.01, 0.47, 37.18], [-0.01, 0.47, 35.04], [2.17, 0.47, 35.05], [2.17, 0.47, 32.89], [-0.01, 0.46, 32.89], [-0.01, 0.46, 30.71], [2.17, 0.47, 30.71], [2.17, 0.46, 28.57], [-0.01, 0.41, 28.58], [-0.01, 9.51, 39.23], [2.17, 9.51, 39.32], [2.17, 9.51, 37.17], [-0.01, 9.51, 37.18], [-0.01, 9.51, 35.04], [2.17, 9.51, 35.05], [2.17, 9.54, 32.89], [-0.01, 9.53, 32.89], [-0.01, 9.54, 30.74], [2.17, 9.5, 30.73], [2.17, 9.44, 28.59], [-0.01, 9.47, 28.58]], "relaxed_positions_A": [[-2.18, 11.31, 6.76], [2.17, 1.25, 7.58], [-0.0, 2.51, 8.49], [2.18, 1.26, 10.23], [-0.0, 2.51, 11.14], [0.0, 0.0, 12.04], [0.0, 2.51, 13.81], [0.0, 0.0, 14.7], [2.18, 1.26, 15.59], [0.0, 0.0, 17.37], [2.18, 1.26, 18.26], [0.0, 2.51, 19.14], [2.18, 1.26, 20.92], [-0.0, 2.52, 21.74], [2.17, 11.29, 22.68], [-0.0, 2.53, 24.23], [-0.01, 0.12, 25.39], [2.17, 0.89, 26.45], [2.18, 3.77, 6.76], [-0.0, 5.02, 7.58], [2.18, 6.28, 8.49], [0.0, 5.03, 10.23], [2.17, 6.28, 11.14], [2.18, 3.77, 12.04], [2.18, 6.28, 13.81], [2.18, 3.77, 14.7], [0.0, 5.03, 15.59], [2.18, 3.77, 17.37], [0.0, 5.03, 18.26], [2.18, 6.28, 19.14], [0.0, 5.03, 20.92], [2.17, 6.27, 21.9], [2.17, 3.81, 22.75], [2.17, 6.18, 24.81], [2.17, 3.53, 25.46], [-0.01, 2.75, 26.62], [0.0, 7.54, 6.76], [2.17, 8.79, 7.58], [-0.0, 10.05, 8.49], [2.18, 8.8, 10.23], [-0.0, 10.05, 11.14], [0.0, 7.54, 12.04], [0.0, 10.05, 13.81], [0.0, 7.54, 14.7], [2.18, 8.8, 15.59], [0.0, 7.54, 17.37], [2.18, 8.8, 18.26], [0.0, 10.05, 19.14], [2.18, 8.8, 20.92], [-0.0, 10.05, 21.82], [-0.0, 7.5, 22.88], [-0.0, 10.05, 24.46], [-0.0, 7.74, 25.55], [2.17, 9.04, 26.33], [2.17, 2.73, 39.23], [-0.01, 2.73, 39.32], [-0.01, 2.74, 37.17], [2.17, 2.73, 37.18], [2.17, 2.73, 35.04], [-0.01, 2.73, 35.05], [-0.01, 2.71, 32.9], [2.17, 2.72, 32.9], [2.17, 2.72, 30.75], [-0.01, 2.73, 30.75], [-0.01, 2.81, 28.64], [2.17, 2.84, 28.64], [2.17, 7.26, 39.23], [-0.01, 7.26, 39.32], [-0.01, 7.26, 37.17], [2.17, 7.26, 37.18], [2.17, 7.26, 35.04], [-0.01, 7.26, 35.05], [-0.01, 7.27, 32.93], [2.17, 7.26, 32.91], [2.17, 7.28, 30.82], [-0.01, 7.26, 30.8], [-0.01, 7.22, 28.82], [2.17, 7.22, 28.65], [-0.01, 4.99, 39.23], [2.17, 5.0, 39.32], [2.17, 5.0, 37.17], [-0.01, 4.99, 37.18], [-0.01, 5.0, 35.04], [2.17, 4.99, 35.05], [2.17, 4.98, 32.92], [-0.01, 4.99, 32.91], [-0.01, 4.98, 30.83], [2.17, 5.0, 30.8], [2.17, 5.04, 28.79], [-0.01, 5.04, 28.63], [-0.01, 0.47, 39.23], [2.17, 0.47, 39.32], [2.17, 0.47, 37.17], [-0.01, 0.47, 37.18], [-0.01, 0.47, 35.04], [2.17, 0.47, 35.05], [2.17, 0.47, 32.89], [-0.01, 0.47, 32.88], [-0.01, 0.47, 30.71], [2.17, 0.47, 30.7], [2.17, 0.46, 28.59], [-0.01, 0.42, 28.57], [-0.01, 9.52, 39.23], [2.17, 9.52, 39.32], [2.17, 9.52, 37.17], [-0.01, 9.52, 37.18], [-0.01, 9.52, 35.04], [2.17, 9.52, 35.05], [2.17, 9.54, 32.89], [-0.01, 9.53, 32.89], [-0.01, 9.54, 30.76], [2.17, 9.51, 30.73], [2.17, 9.46, 28.62], [-0.01, 9.47, 28.57]], "largest_force_eV_per_A": 0.039}, "notes_on_the_results": {"known_limit": "Against measurements of liquid metals on crystals with a gap, this method's works of separation did worse than predicting no change. They are those of ideal, clean faces, and can be many times the measured ones, above all on diamond, SiC and nitrides. Our DFT code often warns that a k-mesh, which is shifted off Γ, lacks the crystal's symmetry. For 107 bulk crystals with that warning, the HSE06 gaps were within 0.1 eV of VASP's. Its effect on the slabs is untested. ", "warnings": ["The interface has rearranged, moving an atom of F in BaF₂ by 2.3 Å. The work includes that, and another search could end elsewhere."]}, "run_times": ["structure search with the learned potential PET-MAD and D3 (114 atoms): 123 s on 16 vCPUs (AMD EPYC).", "r²SCAN+rVV10 potentials and edges of a bulk crystal in our DFT code (3 atoms): 10 s on 16 vCPUs (AMD EPYC).", "HSE06 band edges of a bulk crystal in our DFT code (3 atoms): 6 s on 16 vCPUs (AMD EPYC).", "r²SCAN+rVV10 relaxation of a slab in our DFT code, 3 runs (54 to 114 atoms): 37 to 239 s each on 16 vCPUs (AMD EPYC, Intel Xeon).", "r²SCAN+rVV10 single point of a slab in our DFT code, 3 runs (54 to 114 atoms): 44 to 405 s each on 16 vCPUs (AMD EPYC, Intel Xeon)."]}